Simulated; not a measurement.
{"title": "Ordered monolayers of R–Si(OH)₃ (R = dodecyl) on hydroxylated α-Al₂O₃(1-102), with 4.1 terminal OH and 4.1 bridging OH per nm²", "method": "Plane-wave PAW DFT in VASP 6.6.1, at 0 K with no vibrations. rev-vdW-DF2 relaxed the structures, and r²SCAN+rVV10, optB88-vdW and BEEF-vdW are single points on those. The three vdW-DFs use VASP's recommended PAW datasets at 500 eV, and r²SCAN+rVV10 harder ones at 600 eV. The single points have real-space projectors, a dipole correction and on a metal a finer mesh of k-points than the relaxations. Smearing is Gaussian, of 0.15 eV on a metal and otherwise 0.03, and energies are extrapolated to none. At each density, rigid molecules with extended chains were packed from random starts, the learned potential PET-MAD-S with D3 relaxed and varied the best of those, and DFT relaxed the lowest few. The free molecule is the lowest of up to four conformers, with its chain extended.", "known_errors": "This kind of calculation missed our marks against measured monolayers, each of which was compared at its measured density, or else at the one with the lowest energy per molecule. For 33 layers the change of work function was off by 0.5 to 0.6 eV (69 to 87%, by the functional), mostly too negative, which is about as poor as guessing one value. Only 8 of those were measured from a clean face, and there rev-vdW-DF2 was off by 0.4 eV (56%). The tilts of 22 were off by 23° (109%), mostly too large. The thicknesses of 13 were off by 18%, and the densities of 18 by 19%, both mostly too small. The energies are unchecked. A second, harder search of 55 random layers found a packing over 0.1 eV lower for 3 of them, by up to 0.3 eV (16%). It moved their changes of work function, which depend strongly on the packing, by about 0.14 eV (12%) on average, and by up to 1.6 eV. Finer k-points moved 16 layers' energies by at most 0.02 eV (0.3% on average). The layer is a perfect crystal with at most three molecules in its cell, on a flat face. So small a cell can space the heads unevenly, which overstates a layer's crowding. A real layer has disordered chains, domains and pinholes, and may rebuild the face, as thiolates do on Cu, Ag and Au by binding adatoms. The search started from the stated form of the head, with acidic protons free to move, so another form may be lower. No barrier to forming the layer, or to its falling apart, was calculated. The energies leave out the entropy that a gas loses on binding, and any solvent, so they don't by themselves say which density forms. Its silanols aren't condensed with each other, as a real silane layer's partly are.", "face": {"name": "hydroxylated α-Al₂O₃(1-102), with 4.1 terminal OH and 4.1 bridging OH per nm²", "made": "The slab was cut from the bulk crystal, with 3 layers of five planes, of which the lowest is held. Water was split on it, at places that were sought with the learned potential PET-MAD and ranked in r²SCAN+rVV10. Its back has the same ending, which is held too. It keeps the lattice constants of r²SCAN+rVV10, and was relaxed again in each layer's own cell.", "known_error": "The values are for the face as it was prepared, unless a doubt says otherwise."}, "molecule": {"formula": "C₁₂H₂₈O₃Si", "smiles": "O[Si](O)(O)CCCCCCCCCCCC", "R": "dodecyl"}, "equation": "O–H* + R–Si(OH)₃ → O–Si(OH)₂R* + H₂O", "notation": "* marks what is on the face, and a negative energy is downhill from the clean face and the gas. A tilt is from the face's normal, and the thickness runs from the clean face's highest atom to each molecule's highest, both other than H, and is averaged over the cell's molecules. The change of work function is that of the vacuum level over the face, against that under the slab. It leaves out band bending.", "layers": [{"molecules_per_nm²": 4.11, "area_per_molecule_Å²": 24.3, "molecules_in_the_cell": 1, "k_points": "4×3", "energy_of_the_equation_per_molecule_eV": {"rev-vdW-DF2": -2.66, "r²SCAN+rVV10": -2.86, "optB88-vdW": -3.16, "BEEF-vdW": -2.08}, "energy_per_area_in_rev-vdW-DF2_eV_per_nm²": -10.9, "change_of_work_function_eV": {"rev-vdW-DF2": 1.01, "r²SCAN+rVV10": 1.1, "optB88-vdW": 1.03, "BEEF-vdW": 1.08}, "tilt_of_each_tail_degrees": [42], "thickness_Å": 13.0, "gauche_bonds_within_the_cell's_tails": 0, "each_molecule's_bonds_to_the_face_Å": ["Si–O 1.63, O–Al 1.79"], "packings_relaxed_with_the_potential": 80, "DFT's_other_packings_above_it_eV_per_molecule": [0.03, 0.09], "doubts": ["Some of these results are doubtful; see the notes after them."], "notes_on_the_results": {"doubts": ["Protons moved as it relaxed. In each cell the molecules have given 1 to the face, where by the equation they give none. The values are of the relaxed structure."]}}], "structure_of_one_layer": {"molecules_per_nm²": 4.11, "cell_Å": [[4.185, -2.254, 0.0], [2.429, 4.509, 0.0], [0.0, 0.0, 54.0]], "atoms_Å": ["O 5.00 2.26 1.74 held", "H 5.13 2.85 1.00 held", "O 2.41 2.91 3.03 held", "H 2.02 3.56 2.36 held", "O 1.94 0.26 3.12 held", "Al 4.30 2.91 3.25 held", "Al 1.01 1.69 3.58 held", "O 4.39 1.12 4.07 held", "O 3.64 -1.36 4.11 held", "Al 2.87 0.29 4.81 held", "Al 2.01 3.72 4.88 held", "O 3.81 3.58 5.22 held", "O 1.82 1.79 5.23 held", "O 3.47 -0.10 6.56", "O 5.49 1.72 6.57", "Al 4.41 3.18 6.92", "Al 5.29 -0.20 6.94", "O 1.23 0.35 7.66", "O 2.91 2.35 7.67", "Al 3.03 0.64 8.39", "Al 2.17 4.02 8.39", "O 2.84 -1.29 8.73", "O 4.85 0.54 8.74", "O 2.36 0.89 10.11", "O 2.75 3.58 10.10", "Al 2.14 -1.02 10.43", "Al 5.46 0.11 10.45", "O 4.71 1.79 11.22", "O 3.98 -0.71 11.19", "Al 3.26 0.91 12.00", "Al 6.46 2.09 11.99", "O 2.17 2.42 12.26", "O 1.70 -0.30 12.21", "H 1.97 -0.92 12.94", "O 6.04 2.59 13.64", "Si 6.47 3.86 14.57", "O 6.03 5.21 13.74", "O 8.11 4.10 14.70", "C 5.62 3.71 16.21", "C 6.08 2.49 17.02", "C 5.15 2.16 18.19", "C 5.60 0.94 18.99", "C 4.62 0.55 20.10", "C 5.08 -0.65 20.92", "C 4.08 -1.07 21.99", "C 4.56 -2.27 22.82", "C 3.55 -2.71 23.88", "C 4.03 -3.89 24.72", "C 3.02 -4.32 25.79", "C 3.51 -5.47 26.65", "H 4.70 5.73 14.58", "H 8.40 4.58 13.22", "H 4.53 3.60 15.99", "H 5.72 4.64 16.80", "H 7.10 2.67 17.40", "H 6.15 1.60 16.36", "H 5.06 3.04 18.85", "H 4.13 1.98 17.79", "H 5.73 0.08 18.31", "H 6.59 1.14 19.43", "H 4.45 1.42 20.77", "H 3.63 0.33 19.65", "H 6.05 -0.41 21.40", "H 5.28 -1.50 20.24", "H 3.87 -0.22 22.67", "H 3.11 -1.32 21.51", "H 5.52 -2.01 23.31", "H 4.78 -3.12 22.14", "H 3.33 -1.85 24.55", "H 2.60 -2.97 23.39", "H 4.26 -4.75 24.06", "H 4.99 -3.62 25.21", "H 2.08 -4.59 25.29", "H 2.78 -3.45 26.43", "H 2.74 -5.80 27.37", "H 4.41 -5.18 27.23", "H 3.78 -6.35 26.04"]}, "run_times": ["rev-vdW-DF2 relaxation of a molecule in VASP, with the learned potential PET-MAD-S choosing the steps (44 atoms): 542 s on 32 vCPUs (AMD EPYC).", "single points of a molecule in VASP, in rev-vdW-DF2, optB88-vdW, BEEF-vdW (44 atoms): 470 s on 32 vCPUs (AMD EPYC).", "single points of a molecule in VASP, in r²SCAN+rVV10 (44 atoms): 530 s on 32 vCPUs (AMD EPYC).", "rev-vdW-DF2 relaxation of a molecule in VASP, with the learned potential PET-MAD-S choosing the steps (3 atoms): 206 s on 8 vCPUs (AMD EPYC).", "single points of a molecule in VASP, in rev-vdW-DF2, optB88-vdW, BEEF-vdW (3 atoms): 410 s on 8 vCPUs (AMD EPYC).", "single points of a molecule in VASP, in r²SCAN+rVV10 (3 atoms): 295 s on 8 vCPUs (AMD EPYC).", "search over packings with the learned potential PET-MAD-S and D3 (77 atoms): 607 s on 16 vCPUs (AMD EPYC).", "rev-vdW-DF2 relaxation in VASP, with the learned potential PET-MAD-S choosing the steps, 3 runs (77 atoms): 464 to 564 s each on 32 vCPUs (AMD EPYC, Intel Xeon).", "rev-vdW-DF2 relaxation in VASP, with the learned potential PET-MAD-S choosing the steps, 2 runs (36 atoms): 356 to 479 s each on 16 vCPUs (AMD EPYC).", "single points in VASP, in rev-vdW-DF2, optB88-vdW, BEEF-vdW (77 atoms): 263 s on 32 vCPUs (AMD EPYC).", "single points in VASP, in r²SCAN+rVV10, 2 runs (36 to 77 atoms): 295 to 511 s each on 32 vCPUs (AMD EPYC).", "single points in VASP, in rev-vdW-DF2, with spin (77 atoms): 291 s on 32 vCPUs (Intel Xeon).", "single points in VASP, in rev-vdW-DF2, optB88-vdW, BEEF-vdW (36 atoms): 556 s on 16 vCPUs (AMD EPYC)."]}